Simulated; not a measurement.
{"subject": "Diffusion of P along the (20-21)[1-210] symmetric tilt boundary of Ru (hcp)", "series": ["Solutes and the host's own atoms diffusing along the (20-21)[1-210] symmetric tilt boundary of Ru (hcp), in which the moving element changes", "Diffusion of P along grain boundaries of Ru (hcp), in which the boundary changes", "Diffusion of P along the (20-21)[1-210] symmetric tilt boundary of metals, in which the host changes"], "method": "Plane-wave PAW r²SCAN, at a cutoff of 450 eV, with no spin–orbit coupling, zero-point energy, tunnelling or entropy. The periodic cell has 132 sites and one defect, 8.1 Å from its images. Its size is fixed, as are the atoms at its second boundary, 12.5 Å away. The perfect crystal's cell has 96 sites, and meshes that are about as dense. A learned potential proposed the defect's forms and the hops between them, some of several atoms at once, within about 4.5 Å of the boundary. An optimiser of ours then relaxed on r²SCAN's forces the forms that might be lowest, and the forms and saddles of the lowest routes, aiming at 0.03 eV/Å, on 5 k-points and with a Gaussian smearing of 0.25 eV. Those runs had no spin. It passed by those of the host's hops that the potential, corrected by the case's DFT results, put about 0.3 eV or more under their route's top. For some lesser hop it found only a path that stays under the route's top, and no saddle. Hops in which atoms pass from site to site in a ring round the cell were left out. Each relaxed hop was traced from end to end, in steps that move no atom by more than about 1 Å, so a short one may have no points but its ends and its top. No frequencies were calculated. Each energy is a single point on 33 k-points, with a search for lower electronic states, extrapolated from a smearing of 0.15 eV. There the program solves a few k-points and interpolates to the rest, and the search's trials take a coarser mesh. The other methods are such single points on r²SCAN's deciding structures, on 33 k-points, scaled to their own volume of Ru: PBEsol (360 eV, lengths × 0.9954) and RPBE (360 eV, lengths × 1.0116). Lengths, charges and moments are r²SCAN's. A route is a chain of hops that carries P on without end, at least partly along the named direction, and its migration barrier is its highest point over that defect's lowest form. A guest and its vacancy or extra atom travel together, within about half the cell's width, so routes on which they part are left out. Each activation energy counts from the lowest state in its own cell, so where the boundary binds the mover it can have a higher one than the crystal and still carry more. An activation energy adds the cost of forming that defect from the lowest state of P in the same cell, with the host's atoms taken from or given to the perfect crystal.", "known_errors": "In random cases without a gap, a second search, twice as hard and on another potential, changed the easiest direction's value by 0.03 eV on average (2% of the mean value), and by over 0.1 eV in 4 of 32, and the other direction's by 0.02 eV on average (1% of the mean value), and by over 0.1 eV in 3 of 32. In tests, mostly of metals' grain boundaries, a new search in a cell of about twice the area changed the easiest direction's value by 0.15 eV on average (8% of the mean value), and by over 0.1 eV in 7 of 12, and the other direction's by 0.13 eV on average (6% of the mean value), and by over 0.1 eV in 3 of 11. One ordered boundary or interface at 0 K isn't a real one, which is more disordered and has many routes.", "lab_check": "This sort missed its lab check, of activation energies in metals. Differences between guests in one metal were off by 0.41 eV, or 148% of their measured size. Differences between metals' self-diffusion were off by 0.50 eV, or 54% of their measured size. Most guests' measurements are of the triple product, which includes segregation, and were compared with the route's top over the guest in the perfect crystal. The median of three of our higher-energy boundaries stood for a polycrystal. Each was taken in its easiest direction, though a real polycrystal needs the harder ones too.", "clean_boundary": {"method": "r²SCAN", "crystal": "hcp", "disorientation_deg": 30.73, "energy_J_m2": 1.03, "excess_volume_A": 0.12, "work_of_separation_J_m2": 5.5, "roomiest_hole_radius_A": 2.03, "roomiest_hole_radius_in_the_bulk_A": 1.89, "repeat_in_coincidence_cells": 1, "found_by": "A search of 1,447 trials on interatomic potentials, ranked by the learned PET-MAD, varied the grains' slide, the boundary's number of atoms and its repeat, at the crystal's composition. r²SCAN relaxed the lowest candidates, and this is the lowest of those that ended soundly, or the simplest that ties with it."}, "in_the_perfect_crystal": [{"defect": "P on a site", "searched": {"PET-MAD": {"starts": 5, "forms": 1}, "r²SCAN": {"forms": 1}}, "forms": [{"form": "A", "P": {"neighbours_A": {"Ru": [2.63, 2.63, 2.63, 2.63, 2.63, 2.64, 2.71, 2.72, 2.72, 2.72, 2.73, 2.73]}, "next_atom_beyond_those_A": 3.78, "Voronoi_volume_A3": 13.5, "from_the_nearest_Ru_site_A": 0.01, "Bader_charge_e": -0.37}, "over_the_lowest_form_eV": {"r²SCAN": 0.0}}], "lowest_form_over_the_lowest_state_of_P_here_eV": {"r²SCAN": 0.0, "PBEsol": 0.0, "RPBE": 0.0}}, {"defect": "P in place of Ru, with one Ru vacancy", "searched": {"PET-MAD": {"starts": 40, "forms": 12, "paths": 40}, "r²SCAN": {"forms": 3, "paths": 2, "further_tops_looked_at": 1}}, "forms": [{"form": "A", "P": {"neighbours_A": {"Ru": [2.57, 2.57, 2.58, 2.58, 2.66, 2.69, 2.69, 2.72, 2.72, 2.81, 2.81]}, "next_atom_beyond_those_A": 3.72, "Voronoi_volume_A3": 14.6, "from_the_nearest_Ru_site_A": 0.11, "Bader_charge_e": -0.38}, "emptiest_Ru_site_before_it_was_emptied": {"neighbours_A": {"Ru": [2.64, 2.64, 2.64, 2.64, 2.64, 2.64, 2.7, 2.7, 2.7, 2.7, 2.7, 2.7]}, "next_atom_beyond_those_A": 3.78, "Voronoi_volume_A3": 13.5}, "nearest_atom_to_that_site_now_A": 2.54, "P_to_that_A": 2.54, "over_the_lowest_form_eV": {"r²SCAN": 0.0}}, {"form": "B", "P": {"neighbours_A": {"Ru": [2.31, 2.32, 2.32, 2.32]}, "next_atom_beyond_those_A": 3.02, "Voronoi_volume_A3": 16.4, "from_the_nearest_Ru_site_A": 1.31, "Bader_charge_e": -0.11}, "emptiest_Ru_site_before_it_was_emptied": {"neighbours_A": {"Ru": [2.64, 2.64, 2.64, 2.64, 2.64, 2.64, 2.7, 2.7, 2.7, 2.7, 2.7, 2.7]}, "next_atom_beyond_those_A": 3.78, "Voronoi_volume_A3": 13.5}, "nearest_atom_to_that_site_now_A": 1.33, "P_to_that_A": 1.33, "over_the_lowest_form_eV": {"r²SCAN": 0.08}}, {"form": "C", "P": {"neighbours_A": {"Ru": [2.57, 2.58, 2.59, 2.59, 2.59, 2.6, 2.69, 2.7, 2.75, 2.85, 2.86]}, "next_atom_beyond_those_A": 3.66, "Voronoi_volume_A3": 14.4, "from_the_nearest_Ru_site_A": 0.16, "Bader_charge_e": -0.39}, "emptiest_Ru_site_before_it_was_emptied": {"neighbours_A": {"Ru": [2.64, 2.64, 2.64, 2.64, 2.64, 2.64, 2.7, 2.7, 2.7, 2.7, 2.7, 2.7]}, "next_atom_beyond_those_A": 3.78, "Voronoi_volume_A3": 13.5}, "nearest_atom_to_that_site_now_A": 2.61, "P_to_that_A": 2.71, "over_the_lowest_form_eV": {"r²SCAN": 0.09}}], "lowest_form_over_the_lowest_state_of_P_here_eV": {"r²SCAN": 2.3, "PBEsol": 2.54, "RPBE": 2.17}, "main_hops": [{"hop": 1, "between_forms": ["A", "B"], "atoms_that_move_A": [["P", 1.21]], "P_at_the_top": {"neighbours_A": {"Ru": [2.35, 2.35, 2.35, 2.35]}, "next_atom_beyond_those_A": 2.86, "Voronoi_volume_A3": 16.2, "Bader_charge_e": -0.17}, "top_over_its_two_ends_eV": {"r²SCAN": [0.1, 0.02]}, "top_over_the_lowest_form_eV": {"r²SCAN": 0.1}}, {"hop": 2, "between_forms": ["A", "C"], "atoms_that_move_A": [["Ru", 2.57]], "Ru_at_the_top": {"neighbours_A": {"P": [2.25], "Ru": [2.42, 2.54, 2.72, 2.74, 2.82]}, "next_atom_beyond_those_A": 2.93, "Voronoi_volume_A3": 17.3, "Bader_charge_e": 0.05}, "top_over_its_two_ends_eV": {"r²SCAN": [1.32, 1.23]}, "top_over_the_lowest_form_eV": {"r²SCAN": 1.32}}], "lowest_route_in_any_direction": {"hops_in_a_repeat": 8, "repeat_A": 4.26, "highest_hop": 2, "migration_barrier_eV": {"r²SCAN": 1.32, "PBEsol": 1.42, "RPBE": 1.18}}}, {"defect": "P as an interstitial, or on a site beside an interstitial Ru atom", "searched": {"PET-MAD": {"starts": 87, "forms": 15, "paths": 246}, "r²SCAN": {"forms": 2, "paths": 1, "further_tops_looked_at": 11}}, "forms": [{"form": "A", "P": {"neighbours_A": {"Ru": [2.13, 2.13, 2.13, 2.13, 2.13, 2.13]}, "next_atom_beyond_those_A": 3.34, "Voronoi_volume_A3": 9.7, "from_the_nearest_Ru_site_A": 1.89, "Bader_charge_e": 0.13}, "over_the_lowest_form_eV": {"r²SCAN": 0.0}}], "lowest_form_over_the_lowest_state_of_P_here_eV": {"r²SCAN": 3.06, "PBEsol": 3.37, "RPBE": 2.77}, "main_hops": [{"hop": 1, "between_forms": ["A", "A"], "atoms_that_move_A": [["P", 2.71]], "P_at_the_top": {"neighbours_A": {"Ru": [2.04, 2.07, 2.07, 2.17]}, "next_atom_beyond_those_A": 2.85, "Voronoi_volume_A3": 11.5, "Bader_charge_e": 0.52}}], "lowest_route_in_any_direction": {"hops_in_a_repeat": 1, "repeat_A": 2.7, "highest_hop": 1}}], "at_the_boundary": [{"defect": "P on a site", "searched": {"PET-MAD": {"starts": 25, "forms": 9}, "r²SCAN": {"forms": 1}}, "forms": [{"form": "A", "P": {"height_A": 1.48, "neighbours_A": {"Ru": [2.31, 2.41, 2.41, 2.44, 2.44, 2.66, 2.66, 2.78, 2.78, 2.82]}, "next_atom_beyond_those_A": 3.4, "Voronoi_volume_A3": 12.7, "from_the_nearest_Ru_site_A": 0.31, "Bader_charge_e": -0.32}, "over_the_lowest_form_eV": {"r²SCAN": 0.0}}], "lowest_form_over_the_lowest_state_of_P_here_eV": {"r²SCAN": 0.0, "PBEsol": 0.0, "RPBE": 0.0}}, {"defect": "P in place of Ru, with one Ru vacancy", "searched": {"PET-MAD": {"starts": 198, "forms": 176, "paths": 365}, "r²SCAN": {"forms": 17, "paths": 14, "further_tops_looked_at": 5}}, "forms": [{"form": "A", "P": {"height_A": 0.88, "neighbours_A": {"Ru": [2.25, 2.3, 2.31, 2.37, 2.59, 2.77, 2.77]}, "next_atom_beyond_those_A": 3.37, "Voronoi_volume_A3": 14.9, "from_the_nearest_Ru_site_A": 1.4, "Bader_charge_e": -0.19}, "emptiest_Ru_site_before_it_was_emptied": {"height_A": 1.18, "neighbours_A": {"Ru": [2.35, 2.59, 2.59, 2.62, 2.62, 2.66, 2.66, 2.7, 2.7, 2.73]}, "next_atom_beyond_those_A": 3.58, "Voronoi_volume_A3": 13.9}, "nearest_atom_to_that_site_now_A": 1.4, "P_to_that_A": 1.4, "over_the_lowest_form_eV": {"r²SCAN": 0.0}}, {"form": "B", "P": {"height_A": 1.44, "neighbours_A": {"Ru": [2.31, 2.41, 2.41, 2.44, 2.45, 2.64, 2.68, 2.75, 2.97]}, "next_atom_beyond_those_A": 3.41, "Voronoi_volume_A3": 13.7, "from_the_nearest_Ru_site_A": 0.3, "Bader_charge_e": -0.3}, "emptiest_Ru_site_before_it_was_emptied": {"height_A": 1.18, "neighbours_A": {"Ru": [2.35, 2.59, 2.59, 2.62, 2.62, 2.66, 2.66, 2.7, 2.7, 2.73]}, "next_atom_beyond_those_A": 3.58, "Voronoi_volume_A3": 13.9}, "nearest_atom_to_that_site_now_A": 2.13, "P_to_that_A": 2.66, "over_the_lowest_form_eV": {"r²SCAN": 0.22}}, {"form": "C", "P": {"height_A": 1.45, "neighbours_A": {"Ru": [2.32, 2.41, 2.41, 2.42, 2.46, 2.63, 2.75, 2.79, 2.82]}, "next_atom_beyond_those_A": 3.4, "Voronoi_volume_A3": 13.9, "from_the_nearest_Ru_site_A": 0.29, "Bader_charge_e": -0.33}, "emptiest_Ru_site_before_it_was_emptied": {"height_A": 1.33, "neighbours_A": {"Ru": [2.62, 2.62, 2.63, 2.64, 2.65, 2.65, 2.66, 2.66, 2.66, 2.7, 2.7]}, "next_atom_beyond_those_A": 3.62, "Voronoi_volume_A3": 13.9}, "nearest_atom_to_that_site_now_A": 2.57, "P_to_that_A": 2.7, "over_the_lowest_form_eV": {"r²SCAN": 0.54}}, {"form": "D", "P": {"height_A": 0.0, "neighbours_A": {"Ru": [2.23, 2.34, 2.34, 2.57]}, "next_atom_beyond_those_A": 2.87, "Voronoi_volume_A3": 16.8, "from_the_nearest_Ru_site_A": 1.18, "Bader_charge_e": -0.14}, "emptiest_Ru_site_before_it_was_emptied": {"height_A": 0.0, "neighbours_A": {"Ru": [2.64, 2.64, 2.7, 2.7, 2.73, 2.73, 2.75, 2.75, 2.79, 2.79, 2.79, 2.79]}, "next_atom_beyond_those_A": 3.84, "Voronoi_volume_A3": 14.7}, "nearest_atom_to_that_site_now_A": 1.48, "P_to_that_A": 1.48, "over_the_lowest_form_eV": {"r²SCAN": 1.49}}, {"form": "E", "P": {"height_A": 0.0, "neighbours_A": {"Ru": [2.55, 2.59, 2.59, 2.65, 2.65, 2.65, 2.65, 2.66, 2.67, 2.76, 2.83]}, "next_atom_beyond_those_A": 3.71, "Voronoi_volume_A3": 14.4, "from_the_nearest_Ru_site_A": 0.05, "Bader_charge_e": -0.4}, "emptiest_Ru_site_before_it_was_emptied": {"height_A": 0.0, "neighbours_A": {"Ru": [2.64, 2.64, 2.7, 2.7, 2.73, 2.73, 2.75, 2.75, 2.79, 2.79, 2.79, 2.79]}, "next_atom_beyond_those_A": 3.84, "Voronoi_volume_A3": 14.7}, "nearest_atom_to_that_site_now_A": 2.59, "P_to_that_A": 2.59, "over_the_lowest_form_eV": {"r²SCAN": 1.53}}, {"form": "F", "P": {"height_A": 0.07, "neighbours_A": {"Ru": [2.36, 2.49, 2.61, 2.7, 2.72, 2.72, 2.73, 2.76, 2.81, 2.99, 3.1]}, "next_atom_beyond_those_A": 3.57, "Voronoi_volume_A3": 15.5, "from_the_nearest_Ru_site_A": 0.36, "Bader_charge_e": -0.32}, "emptiest_Ru_site_before_it_was_emptied": {"height_A": 0.0, "neighbours_A": {"Ru": [2.64, 2.64, 2.7, 2.7, 2.73, 2.73, 2.75, 2.75, 2.79, 2.79, 2.79, 2.79]}, "next_atom_beyond_those_A": 3.84, "Voronoi_volume_A3": 14.7}, "nearest_atom_to_that_site_now_A": 2.55, "P_to_that_A": 3.05, "over_the_lowest_form_eV": {"r²SCAN": 1.63}}, {"form": "G", "P": {"height_A": 0.03, "neighbours_A": {"Ru": [2.48, 2.5, 2.56, 2.6, 2.67, 2.69, 2.7, 2.71, 2.74, 2.76, 2.88]}, "next_atom_beyond_those_A": 3.58, "Voronoi_volume_A3": 14.3, "from_the_nearest_Ru_site_A": 0.17, "Bader_charge_e": -0.39}, "emptiest_Ru_site_before_it_was_emptied": {"height_A": 2.2, "neighbours_A": {"Ru": [2.63, 2.63, 2.64, 2.64, 2.64, 2.66, 2.66, 2.7, 2.7, 2.72, 2.72, 2.75]}, "next_atom_beyond_those_A": 3.77, "Voronoi_volume_A3": 13.5}, "nearest_atom_to_that_site_now_A": 2.56, "P_to_that_A": 2.62, "over_the_lowest_form_eV": {"r²SCAN": 1.76}}], "lowest_form_over_the_lowest_state_of_P_here_eV": {"r²SCAN": 1.32, "PBEsol": 1.49, "RPBE": 1.22}, "main_hops": [{"hop": 1, "between_forms": ["A", "B"], "atoms_that_move_A": [["P", 1.41]], "P_at_the_top": {"height_A": 1.18, "neighbours_A": {"Ru": [2.26, 2.3, 2.39, 2.4]}, "next_atom_beyond_those_A": 2.75, "Voronoi_volume_A3": 14.8, "Bader_charge_e": -0.25}, "top_over_its_two_ends_eV": {"r²SCAN": [0.48, 0.26]}, "top_over_the_lowest_form_eV": {"r²SCAN": 0.48}}, {"hop": 2, "between_forms": ["B", "C"], "atoms_that_move_A": [["Ru", 2.58]], "Ru_at_the_top": {"neighbours_A": {"Ru": [2.44, 2.48, 2.54, 2.73, 2.98, 3.01, 3.06], "P": [2.5]}, "next_atom_beyond_those_A": 3.2, "Voronoi_volume_A3": 17.2, "Bader_charge_e": 0.1}, "top_over_its_two_ends_eV": {"r²SCAN": [0.71]}, "top_over_the_lowest_form_eV": {"r²SCAN": 1.24}}, {"hop": 3, "between_forms": ["C", "C"], "atoms_that_move_A": [["Ru", 2.58]], "Ru_at_the_top": {"height_A": 1.19, "neighbours_A": {"P": [2.31], "Ru": [2.55, 2.59, 2.81, 2.81, 2.82, 2.82, 2.9]}, "next_atom_beyond_those_A": 3.17, "Voronoi_volume_A3": 17.3, "Bader_charge_e": 0.06}, "top_over_its_two_ends_eV": {"r²SCAN": [0.76, 0.76]}, "top_over_the_lowest_form_eV": {"r²SCAN": 1.3}}, {"hop": 4, "between_forms": ["D", "F"], "atoms_that_move_A": [["Ru", 2.63], ["P", 1.7]], "P_at_the_top": {"height_A": 0.02, "neighbours_A": {"Ru": [2.27, 2.31]}, "next_atom_beyond_those_A": 2.55, "Voronoi_volume_A3": 13.4, "Bader_charge_e": -0.2, "moment_muB": -0.0}, "top_over_its_two_ends_eV": {"r²SCAN": [0.86, 0.72]}, "top_over_the_lowest_form_eV": {"r²SCAN": 2.35}}, {"hop": 5, "between_forms": ["one that isn't listed", "G"], "atoms_that_move_A": [["Ru", 2.49]], "Ru_at_the_top": {"height_A": 1.45, "neighbours_A": {"P": [2.25], "Ru": [2.46, 2.5, 2.71, 2.76, 2.76, 2.94]}, "next_atom_beyond_those_A": 3.11, "Voronoi_volume_A3": 17.2, "Bader_charge_e": 0.02}, "top_over_the_lowest_form_eV": {"r²SCAN": 2.74}}, {"hop": 6, "between_forms": ["E", "G"], "atoms_that_move_A": [["Ru", 2.69]], "Ru_at_the_top": {"neighbours_A": {"P": [2.25], "Ru": [2.47, 2.51, 2.71, 2.75, 2.78]}, "next_atom_beyond_those_A": 2.96, "Voronoi_volume_A3": 17.6, "Bader_charge_e": 0.03}, "top_over_its_two_ends_eV": {"r²SCAN": [1.32, 1.09]}, "top_over_the_lowest_form_eV": {"r²SCAN": 2.84}}], "lowest_route_along_[1-210]": {"hops_in_a_repeat": 5, "repeat_A": {"[1-210]": 2.7, "[10-1-4]": 0.0}, "highest_hop": 3, "migration_barrier_eV": {"r²SCAN": 1.3, "PBEsol": 1.37, "RPBE": 1.22}}, "lowest_route_along_[10-1-4]": {"hops_in_a_repeat": 16, "repeat_A": {"[1-210]": 1.35, "[10-1-4]": 8.84}, "highest_hop": 6, "migration_barrier_eV": {"r²SCAN": 2.84, "PBEsol": 3.03, "RPBE": 2.68}}}, {"defect": "P as an interstitial, or on a site beside an interstitial Ru atom", "searched": {"PET-MAD": {"starts": 139, "forms": 37, "paths": 230}, "r²SCAN": {"forms": 7, "paths": 4, "further_tops_looked_at": 20}}, "forms": [{"form": "A", "P": {"height_A": 0.0, "neighbours_A": {"Ru": [2.16, 2.16, 2.21, 2.21, 2.21, 2.21, 2.6, 2.6]}, "next_atom_beyond_those_A": 3.52, "Voronoi_volume_A3": 9.9, "from_the_nearest_Ru_site_A": 2.0, "Bader_charge_e": -0.08}, "over_the_lowest_form_eV": {"r²SCAN": 0.0}}, {"form": "B", "P": {"height_A": 0.0, "neighbours_A": {"Ru": [2.17, 2.18, 2.18, 2.18, 2.19, 2.19, 2.54]}, "next_atom_beyond_those_A": 3.38, "Voronoi_volume_A3": 10.2, "from_the_nearest_Ru_site_A": 1.99, "Bader_charge_e": -0.02}, "over_the_lowest_form_eV": {"r²SCAN": 0.13}}, {"form": "C", "P": {"height_A": 0.0, "neighbours_A": {"Ru": [2.16, 2.16, 2.17, 2.17, 2.17, 2.17]}, "next_atom_beyond_those_A": 3.35, "Voronoi_volume_A3": 10.8, "from_the_nearest_Ru_site_A": 1.94, "Bader_charge_e": 0.08}, "over_the_lowest_form_eV": {"r²SCAN": 0.75}}, {"form": "D", "P": {"height_A": 0.76, "neighbours_A": {"Ru": [2.12, 2.2, 2.21, 2.24, 2.25]}, "next_atom_beyond_those_A": 2.75, "Voronoi_volume_A3": 11.7, "from_the_nearest_Ru_site_A": 1.18, "Bader_charge_e": 0.04}, "host_atoms_well_off_their_sites": 1, "over_the_lowest_form_eV": {"r²SCAN": 0.95}}, {"form": "E", "P": {"height_A": 0.01, "neighbours_A": {"Ru": [2.15, 2.25, 2.25, 2.25, 2.25]}, "next_atom_beyond_those_A": 2.89, "Voronoi_volume_A3": 11.9, "from_the_nearest_Ru_site_A": 0.84, "Bader_charge_e": -0.01}, "Ru_atom_farthest_off_a_site": {"height_A": 0.03, "neighbours_A": {"P": [2.15], "Ru": [2.29, 2.29]}, "next_atom_beyond_those_A": 2.71, "Voronoi_volume_A3": 12.9, "from_the_nearest_Ru_site_A": 1.32}, "P_to_that_A": 2.15, "host_atoms_well_off_their_sites": 1, "over_the_lowest_form_eV": {"r²SCAN": 1.33}}], "lowest_form_over_the_lowest_state_of_P_here_eV": {"r²SCAN": 1.36, "PBEsol": 1.49, "RPBE": 1.21}, "main_hops": [{"hop": 1, "between_forms": ["B", "C"], "atoms_that_move_A": [["P", 1.56]], "P_at_the_top": {"height_A": 0.0, "neighbours_A": {"Ru": [2.1, 2.1, 2.12, 2.12]}, "next_atom_beyond_those_A": 2.54, "Voronoi_volume_A3": 10.8, "Bader_charge_e": 0.08}, "top_over_its_two_ends_eV": {"r²SCAN": [0.49]}, "top_over_the_lowest_form_eV": {"r²SCAN": 1.24}}, {"hop": 2, "between_forms": ["D", "E"], "atoms_that_move_A": [["P", 2.86], ["Ru", 1.48]], "P_at_the_top": {"height_A": 1.34, "neighbours_A": {"Ru": [2.02, 2.05, 2.05]}, "next_atom_beyond_those_A": 2.48, "Voronoi_volume_A3": 10.7, "Bader_charge_e": 0.41}, "top_over_its_two_ends_eV": {"r²SCAN": [2.72, 2.34]}, "top_over_the_lowest_form_eV": {"r²SCAN": 3.67}}], "lowest_route_along_[1-210]": {"hops_in_a_repeat": 2, "repeat_A": {"[1-210]": 2.7, "[10-1-4]": 0.0}, "highest_hop": 1, "migration_barrier_eV": {"r²SCAN": 1.24, "PBEsol": 1.26, "RPBE": 1.15}}, "lowest_route_along_[10-1-4]": {"hops_in_a_repeat": 5, "repeat_A": {"[1-210]": 1.35, "[10-1-4]": 8.84}, "highest_hop": 2, "migration_barrier_eV": {"r²SCAN": 3.67, "PBEsol": 3.83, "RPBE": 3.41}}}], "result": {"in the perfect crystal": {"carried_in_r²SCAN_by": "P in place of Ru, with one Ru vacancy", "activation_energy_eV": {"r²SCAN": 3.62, "PBEsol": 3.96, "RPBE": 3.35}}, "along [1-210]": {"carried_in_r²SCAN_by": "P as an interstitial, or on a site beside an interstitial Ru atom", "activation_energy_eV": {"r²SCAN": 2.6, "PBEsol": 2.76, "RPBE": 2.36}}, "along [10-1-4]": {"carried_in_r²SCAN_by": "P in place of Ru, with one Ru vacancy", "activation_energy_eV": {"r²SCAN": 4.16, "PBEsol": 4.52, "RPBE": 3.9}}, "segregation_energy_eV_negative_if_bound": {"r²SCAN": -1.37, "PBEsol": -1.32, "RPBE": -1.29}, "easiest_top_over_the_lowest_state_in_the_perfect_crystal_eV": {"r²SCAN": 1.24, "PBEsol": 1.44, "RPBE": 1.08}, "easiest_direction_less_the_perfect_crystal_eV": {"r²SCAN": -1.02, "PBEsol": -1.21, "RPBE": -0.99}, "agreement": "The methods agree on the sign. In r²SCAN, PBEsol and RPBE the activation energy is lower along the boundary. They span 0.22 eV, or 18% of the largest.", "with_the_segregation_energy_counted": {"about": "That difference plus the segregation energy is the change in the activation energy of the flux of P, while it's dilute and in equilibrium with the perfect crystal. A strongly bound one soon fills its sites, and then gains less.", "easiest_direction_less_the_perfect_crystal_eV": {"r²SCAN": -2.38, "PBEsol": -2.53, "RPBE": -2.27}, "agreement": "The methods agree on the sign. In r²SCAN, PBEsol and RPBE that flux has a lower activation energy along the boundary. They span 0.26 eV, or 10% of the largest."}, "log10_rates": {"about": "The common logarithm of (kT/h) exp(−E/kT), per second, with that activation energy as E. The prefactor is assumed, and entropies and correlation are left out, so it may be off by a few powers of ten.", "at_100_C": {"easiest direction": {"r²SCAN": -22.2, "PBEsol": -24.4, "RPBE": -19.0, "spread": 5.4}, "perfect crystal": {"r²SCAN": -36.0, "PBEsol": -40.6, "RPBE": -32.4, "spread": 8.2}}, "at_400_C": {"easiest direction": {"r²SCAN": -6.3, "PBEsol": -7.5, "RPBE": -4.5, "spread": 3.0}, "perfect crystal": {"r²SCAN": -14.0, "PBEsol": -16.5, "RPBE": -11.9, "spread": 4.6}}}}, "structures": {"of": "P as an interstitial, or on a site beside an interstitial Ru atom, at the boundary, relaxed in r²SCAN", "cell_A": [[8.1123, 0.0, 0.0], [-4.0562, 8.8405, 0.0], [0.0, 0.0, 25.0707]], "boundary_at_z_A": 12.54, "symbols": "Ru Ru Ru Ru Ru Ru Ru Ru Ru Ru Ru Ru Ru Ru Ru Ru Ru Ru Ru Ru Ru Ru Ru Ru Ru Ru Ru Ru Ru Ru Ru Ru Ru Ru Ru Ru Ru Ru Ru Ru Ru Ru Ru Ru Ru Ru Ru Ru Ru Ru Ru Ru Ru Ru Ru Ru Ru Ru Ru Ru Ru Ru Ru Ru Ru Ru Ru Ru Ru Ru Ru Ru Ru Ru Ru Ru Ru Ru Ru Ru Ru Ru Ru Ru Ru Ru Ru Ru Ru Ru Ru Ru Ru Ru Ru Ru Ru Ru Ru Ru Ru Ru Ru Ru Ru Ru Ru Ru Ru Ru Ru Ru Ru Ru Ru Ru Ru Ru Ru Ru Ru Ru Ru Ru Ru Ru Ru Ru Ru Ru Ru Ru P", "lowest_form_A": [[1.35, 8.22, 0.0], [1.35, 1.65, 0.0], [1.35, 4.11, 1.18], [0.0, 6.35, 1.33], [0.0, 6.35, 23.74], [1.35, 4.11, 23.9], [4.06, 8.22, 0.0], [4.06, 1.65, 0.0], [4.06, 4.11, 1.18], [2.7, 6.35, 1.33], [2.7, 6.35, 23.74], [4.06, 4.11, 23.9], [6.76, 8.22, 0.0], [6.76, 1.65, 0.0], [6.76, 4.11, 1.18], [5.41, 6.35, 1.33], [5.41, 6.35, 23.74], [6.76, 4.11, 23.9], [1.35, 0.0, 2.2], [-0.0, 2.24, 2.36], [-0.0, 4.71, 3.38], [1.35, 6.99, 3.51], [-0.0, 0.61, 4.46], [1.35, 2.86, 4.64], [1.35, 5.35, 5.59], [0.0, 7.61, 5.78], [1.35, 1.23, 6.7], [-0.0, 3.49, 6.88], [-0.0, 5.98, 7.86], [1.35, 8.24, 8.03], [0.0, 1.84, 8.98], [1.38, 4.11, 9.08], [1.37, 6.6, 10.11], [0.01, 8.84, 10.3], [1.37, 2.46, 11.18], [0.09, 4.66, 11.25], [-0.04, 0.69, 12.54], [0.1, 4.66, 13.82], [1.37, 2.46, 13.88], [0.01, 8.83, 14.77], [1.38, 6.6, 14.96], [1.38, 4.11, 15.99], [0.0, 1.84, 16.09], [1.35, 8.23, 17.05], [-0.01, 5.98, 17.21], [-0.0, 3.49, 18.19], [1.35, 1.23, 18.37], [0.0, 7.61, 19.28], [1.35, 5.35, 19.48], [1.35, 2.86, 20.43], [-0.0, 0.61, 20.6], [1.35, 6.99, 21.56], [-0.0, 4.71, 21.69], [-0.0, 2.24, 22.72], [1.35, 0.0, 22.87], [4.05, 0.0, 2.2], [2.7, 2.25, 2.36], [2.7, 4.71, 3.38], [4.06, 6.99, 3.51], [2.7, 0.61, 4.46], [4.06, 2.86, 4.64], [4.05, 5.35, 5.59], [2.7, 7.61, 5.78], [4.05, 1.23, 6.7], [2.7, 3.48, 6.88], [2.7, 5.98, 7.83], [4.05, 8.24, 8.02], [2.7, 1.84, 8.98], [4.03, 4.12, 9.08], [4.03, 6.6, 10.11], [2.7, 8.85, 10.3], [4.03, 2.46, 11.18], [2.7, 4.73, 11.34], [2.7, 0.63, 12.54], [2.7, 7.21, 12.54], [2.7, 4.73, 13.73], [4.03, 2.46, 13.88], [2.7, 8.85, 14.77], [4.03, 6.59, 14.96], [4.03, 4.11, 15.99], [2.7, 1.84, 16.09], [4.05, 8.23, 17.05], [2.7, 5.98, 17.24], [2.7, 3.48, 18.2], [4.05, 1.23, 18.37], [2.7, 7.61, 19.29], [4.05, 5.35, 19.48], [4.06, 2.86, 20.43], [2.7, 0.61, 20.61], [4.06, 6.99, 21.56], [2.7, 4.71, 21.69], [2.7, 2.25, 22.71], [4.05, 0.0, 22.87], [6.76, 0.0, 2.2], [5.41, 2.24, 2.36], [5.41, 4.71, 3.38], [6.76, 6.99, 3.51], [5.41, 0.61, 4.46], [6.76, 2.86, 4.64], [6.76, 5.35, 5.6], [5.41, 7.61, 5.78], [6.76, 1.23, 6.71], [5.41, 3.49, 6.88], [5.41, 5.98, 7.86], [6.76, 8.24, 8.03], [5.4, 1.84, 8.98], [6.76, 4.12, 9.11], [6.76, 6.62, 10.1], [5.4, 8.84, 10.3], [6.76, 2.47, 11.17], [5.31, 4.66, 11.25], [5.45, 0.69, 12.54], [5.25, 7.27, 12.53], [5.31, 4.66, 13.82], [6.76, 2.47, 13.9], [5.4, 8.83, 14.77], [6.76, 6.62, 14.98], [6.76, 4.12, 15.96], [5.4, 1.84, 16.09], [6.76, 8.24, 17.04], [5.41, 5.98, 17.22], [5.41, 3.49, 18.19], [6.76, 1.23, 18.36], [5.41, 7.61, 19.28], [6.76, 5.35, 19.47], [6.76, 2.86, 20.43], [5.41, 0.61, 20.61], [6.76, 6.99, 21.56], [5.41, 4.71, 21.69], [5.41, 2.24, 22.72], [6.76, 0.0, 22.87], [0.15, 7.27, 12.53], [-1.35, 5.72, 12.54]], "top_of_the_easiest_route_A": [[1.35, 8.22, 0.0], [1.35, 1.65, 0.0], [1.35, 4.11, 1.18], [0.0, 6.35, 1.33], [0.0, 6.35, 23.74], [1.35, 4.11, 23.9], [4.06, 8.22, 0.0], [4.06, 1.65, 0.0], [4.06, 4.11, 1.18], [2.7, 6.35, 1.33], [2.7, 6.35, 23.74], [4.06, 4.11, 23.9], [6.76, 8.22, 0.0], [6.76, 1.65, 0.0], [6.76, 4.11, 1.18], [5.41, 6.35, 1.33], [5.41, 6.35, 23.74], [6.76, 4.11, 23.9], [1.35, 0.0, 2.19], [0.0, 2.24, 2.35], [-0.0, 4.71, 3.37], [1.35, 6.99, 3.5], [-0.0, 0.61, 4.46], [1.35, 2.86, 4.64], [1.35, 5.35, 5.59], [0.0, 7.61, 5.77], [1.34, 1.23, 6.69], [-0.0, 3.49, 6.87], [-0.0, 5.98, 7.83], [1.35, 8.23, 8.0], [-0.05, 1.84, 8.9], [1.34, 4.13, 9.09], [1.32, 6.63, 10.09], [-0.01, 8.84, 10.31], [0.02, 4.73, 11.31], [-0.07, 0.56, 12.54], [-0.01, 7.18, 12.53], [0.02, 4.73, 13.76], [1.24, 2.29, 14.07], [-0.01, 8.84, 14.76], [1.32, 6.63, 14.99], [1.35, 4.13, 15.98], [-0.05, 1.84, 16.17], [1.35, 8.23, 17.07], [-0.0, 5.98, 17.24], [-0.0, 3.49, 18.2], [1.35, 1.23, 18.38], [-0.0, 7.61, 19.3], [1.35, 5.35, 19.48], [1.35, 2.86, 20.44], [-0.0, 0.61, 20.62], [1.35, 6.99, 21.57], [0.0, 4.71, 21.7], [0.0, 2.24, 22.72], [1.35, 0.0, 22.88], [4.05, 0.0, 2.19], [2.7, 2.25, 2.35], [2.7, 4.71, 3.37], [4.06, 6.99, 3.5], [2.7, 0.61, 4.46], [4.06, 2.86, 4.63], [4.06, 5.35, 5.59], [2.7, 7.61, 5.77], [4.05, 1.23, 6.69], [2.71, 3.49, 6.88], [2.7, 5.98, 7.83], [4.05, 8.22, 7.99], [2.7, 1.84, 8.95], [4.08, 4.12, 9.11], [4.12, 6.66, 10.07], [2.7, 8.83, 10.3], [4.02, 2.49, 11.18], [2.78, 4.91, 11.16], [2.7, 0.59, 12.54], [2.68, 7.19, 12.53], [2.79, 4.92, 13.92], [4.02, 2.49, 13.89], [2.7, 8.83, 14.77], [4.12, 6.66, 15.0], [4.08, 4.12, 15.96], [2.7, 1.84, 16.12], [4.05, 8.22, 17.08], [2.71, 5.98, 17.24], [2.71, 3.49, 18.19], [4.05, 1.23, 18.39], [2.7, 7.61, 19.3], [4.06, 5.35, 19.48], [4.06, 2.86, 20.44], [2.7, 0.61, 20.62], [4.06, 6.99, 21.57], [2.7, 4.71, 21.7], [2.7, 2.25, 22.72], [4.05, 0.0, 22.88], [6.76, 0.0, 2.19], [5.41, 2.24, 2.35], [5.41, 4.71, 3.37], [6.76, 6.99, 3.5], [5.4, 0.61, 4.45], [6.76, 2.86, 4.63], [6.76, 5.35, 5.58], [5.41, 7.61, 5.77], [6.75, 1.23, 6.68], [5.41, 3.49, 6.87], [5.42, 5.97, 7.83], [6.76, 8.22, 8.02], [5.39, 1.84, 8.98], [6.76, 4.13, 9.12], [6.78, 6.58, 10.15], [5.42, 8.77, 10.28], [6.73, 2.47, 11.18], [5.42, 4.73, 11.34], [5.38, 0.62, 12.54], [5.4, 7.18, 12.53], [5.42, 4.73, 13.73], [6.73, 2.47, 13.88], [5.42, 8.77, 14.8], [6.78, 6.58, 14.92], [6.76, 4.12, 15.95], [5.39, 1.84, 16.08], [6.76, 8.22, 17.05], [5.42, 5.97, 17.24], [5.41, 3.49, 18.2], [6.75, 1.23, 18.39], [5.41, 7.61, 19.3], [6.76, 5.35, 19.49], [6.76, 2.86, 20.44], [5.4, 0.61, 20.62], [6.76, 7.0, 21.57], [5.41, 4.71, 21.7], [5.41, 2.24, 22.72], [6.76, 0.0, 22.88], [1.25, 2.29, 11.0], [1.92, 3.56, 12.54]]}, "run_times": ["search for forms and paths on the learned potential PET-MAD, 27 runs (95 to 133 atoms): 2 to 1,724 s each on 8 vCPUs (AMD EPYC, Intel Xeon).", "search for forms and paths on the learned potential PET-MAD, 2 runs (131 to 133 atoms): 1,272 to 4,480 s each on 16 vCPUs (AMD EPYC, Intel Xeon).", "force constants on the learned potential PET-MAD, from which DFT's optimiser starts, 17 runs (131 to 133 atoms): 34 to 205 s each on 8 vCPUs (AMD EPYC, Intel Xeon).", "r²SCAN relaxations of forms, paths and saddles in the DFT code, 21 runs (131 to 133 atoms): 12 to 134 s each on one H100.", "r²SCAN single point, with a search for lower electronic states, in the DFT code, 21 runs (131 to 133 atoms): 44 to 65 s each on one H100.", "PBEsol stresses of the perfect crystal, for its lattice, in the DFT code (2 atoms): 13 s on 16 vCPUs (AMD EPYC).", "PBEsol single point, with a search for lower electronic states, in the DFT code, 8 runs (131 to 133 atoms): 21 to 31 s each on one H100.", "RPBE stresses of the perfect crystal, for its lattice, in the DFT code (2 atoms): 13 s on 16 vCPUs (AMD EPYC).", "RPBE single point, with a search for lower electronic states, in the DFT code, 8 runs (131 to 133 atoms): 22 to 31 s each on one H100.", "r²SCAN single point, with a search for lower electronic states, in the DFT code (132 atoms): 42 s on one H200.", "PBEsol single point, with a search for lower electronic states, in the DFT code (132 atoms): 19 s on one H200.", "RPBE single point, with a search for lower electronic states, in the DFT code (132 atoms): 22 s on one H200.", "r²SCAN relaxations of forms, paths and saddles in the DFT code, 12 runs (95 to 97 atoms): 143 to 4,014 s each on 8 vCPUs (AMD EPYC, Intel Xeon).", "r²SCAN single point, with a search for lower electronic states, in the DFT code, 9 runs (95 to 97 atoms): 567 to 1,346 s each on 8 vCPUs (AMD EPYC, Intel Xeon).", "PBEsol single point, with a search for lower electronic states, in the DFT code, 6 runs (95 to 97 atoms): 238 to 523 s each on 8 vCPUs (AMD EPYC, AMD EPYC 9755).", "RPBE single point, with a search for lower electronic states, in the DFT code, 6 runs (95 to 97 atoms): 251 to 505 s each on 8 vCPUs (AMD EPYC, AMD EPYC 9755)."]}